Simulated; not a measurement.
{"series": "N₂ molecules in amorphous In–Ga–Zn oxides with In:Ga = 5:1", "what_changes": "Zn's share of the cations, and the rate of cooling where the members' names differ in it", "about": "These values are gathered from the members' own records, and the series may have further members that aren't given here. A pair of members is compared in the methods that have both. The methods disagree on it if two put it in opposite orders, each by more than any stated margin, and it's otherwise too close to tell if one is within that margin. Signs are counted likewise. A percentage is null where the mean size is within the margin. Agreement between methods doesn't show that they're right.", "quantities": [{"quantity": "the mean over sites of the barrier of the lowest hop found at charge 0 (N₂ moves to another place), in eV", "methods_and_checks": ["Plane-wave PAW DFT in our DFT code, in periodic amorphous cells of about 72 metal atoms that a learned potential quenched and r²SCAN relaxed. r²SCAN found the structures, and the hybrids are single points there. DD-PBE0 has 1/ε∞ of exact exchange, and HISS is a double range-separated hybrid. Each site is an O that was chosen beside its cell's widest void. \"HSE06, relaxed\" is no single point, but has each structure converged again in HSE06. At each charge DFT relaxed starting structures about the site. Where a first round of those gave a form of the wanted sort, with an even number of electrons, a learned potential proposed more. The lowest form of that sort was taken, which needn't be the lowest in the cell. Where hops were searched, it then settled, step by step, into any lower minimum that it reaches with its charge kept, either over less than 0.2 eV or, if that minimum is no hop away, by a way no higher than its lowest hop. The film wasn't annealed about it. Only whole, neutral N₂ was searched. The first starts lay within about 3.5 Å of the chosen O, and were followed wherever they relaxed to. No dispersion correction was added, which would lower a molecule's energy in the film. Its turning and rattling are treated as harmonic vibrations, which is crude in a wide void. A hop moves the defect by over 1.5 Å, or changes which anions are bonded to each other. It keeps its charge all the way, and in r²SCAN has a barrier back of at least 0.15 eV. Ways on which the charge leaves for a band weren't aimed at, and don't count. A hop may only cross the void that it's in, and leaving that can take several times as much, so the lowest doesn't show how mobile it is. It starts beside its cell's widest void, so the barriers to leaving that are probably higher than those between narrower places. A hop's barrier is r²SCAN's highest saddle over the start, with no zero-point energy or correction for images. Where it has several, those within 0.1 eV of that one were tested too, and some lower ones, as where its prefactor is large. Its rate adds the waiting time over any of them that lengthens the wait by a quarter or more in some method. An untested one may still be the slowest. A rate is along that one way, and counts no time in any minimum but the start. A hop's end may fall further. A single hop may be undone, so these aren't the activation energies of diffusion. A hop is a site's lowest of its sort in r²SCAN, even where the defect would sooner ionise. A site has no value where none of that sort was converged, and may have none where its search suggests a lower one, so those that have one needn't be typical. Nor has it one in a method in which the hop is shallow, with a filled level at its start or a counted saddle over the conduction edge or within 0.3 eV of it. Of a site's hops that end with the same sort of bonds among anions, only the lowest counts, and none does where a lower way was left unjoined. Two sites that lead to one form and hop count once. The methods share their sites, so they can agree on a difference that is only the sites' scatter. At 14 sites of seven such defects in two compositions, r²SCAN's search was repeated with about twice the starts and paths. Two, of F and Cl in an O's place, found lower starts and hadn't ended. Of the others' 14 lowest barriers, eight stayed within 0.05 eV, and six fell, by 3 to 23%, so a lower hop is often missed. Converged again in cells four times as large, in r²SCAN at the lower cutoff, 13 barriers moved by 0.06 eV (root mean square; 4% of their mean), and one of them by about 20%. Another, which moves 26 atoms, didn't converge there. At the same structures, 94 r²SCAN barriers, none of them O₂'s, differed in VASP by 0.05 eV (root mean square; 4% of their mean), and the oxide ion's by 9%. Against the RPA at the same structures, 131 barriers of F, Cl, N₂ and the oxide ion differed by 8% in r²SCAN, 4% in HSE06, 5% in DD-PBE0 and 14% in HISS (root mean squares, over their mean of 1.3 eV). These defects' prefactors weren't tested, and nor was the harmonic approximation. We know of no measured barrier or rate that is surely this defect's, so these values are unchecked."], "members": [{"member": "In:Ga:Zn = 5:1:3, cooled at 10 K/ps", "note": "Over 6 of 6 sites, with a standard error of about 0.33.", "r²SCAN": 1.4, "HSE06": 1.4, "DD-PBE0": 1.4, "HISS": 1.42}, {"member": "In:Ga:Zn = 5:1:6, cooled at 10 K/ps", "note": "Over 7 of 7 sites, with a standard error of about 0.14.", "r²SCAN": 1.7, "HSE06": 1.74, "DD-PBE0": 1.74, "HISS": 1.79}], "agreement": {"margin": 0.47, "all methods": {"on_each_member's_sign": {"agree": 2, "disagree": 0}, "on_each_pair's_order": {"agree": 0, "disagree": 0, "too_close_to_tell": 1}}, "HSE06 against r²SCAN": {"on_each_member's_sign": {"agree": 2, "disagree": 0}, "on_each_pair's_order": {"agree": 0, "disagree": 0, "too_close_to_tell": 1}, "mean_difference": 0.02, "mean_absolute_difference_as_percent_of_the_mean_size": 1.3, "mean_absolute_difference_in_changes_between_members_as_percent_of_their_mean_size": null}, "DD-PBE0 against r²SCAN": {"on_each_member's_sign": {"agree": 2, "disagree": 0}, "on_each_pair's_order": {"agree": 0, "disagree": 0, "too_close_to_tell": 1}, "mean_difference": 0.02, "mean_absolute_difference_as_percent_of_the_mean_size": 1.3, "mean_absolute_difference_in_changes_between_members_as_percent_of_their_mean_size": null}, "HISS against r²SCAN": {"on_each_member's_sign": {"agree": 2, "disagree": 0}, "on_each_pair's_order": {"agree": 0, "disagree": 0, "too_close_to_tell": 1}, "mean_difference": 0.055, "mean_absolute_difference_as_percent_of_the_mean_size": 3.5, "mean_absolute_difference_in_changes_between_members_as_percent_of_their_mean_size": null}}}, {"quantity": "the mean over sites of log10 of the rate per second of the lowest hop found at charge 0 (N₂ moves to another place), at 400 °C", "methods_and_checks": ["Plane-wave PAW DFT in our DFT code, in periodic amorphous cells of about 72 metal atoms that a learned potential quenched and r²SCAN relaxed. r²SCAN found the structures, and the hybrids are single points there. DD-PBE0 has 1/ε∞ of exact exchange, and HISS is a double range-separated hybrid. Each site is an O that was chosen beside its cell's widest void. \"HSE06, relaxed\" is no single point, but has each structure converged again in HSE06. At each charge DFT relaxed starting structures about the site. Where a first round of those gave a form of the wanted sort, with an even number of electrons, a learned potential proposed more. The lowest form of that sort was taken, which needn't be the lowest in the cell. Where hops were searched, it then settled, step by step, into any lower minimum that it reaches with its charge kept, either over less than 0.2 eV or, if that minimum is no hop away, by a way no higher than its lowest hop. The film wasn't annealed about it. Only whole, neutral N₂ was searched. The first starts lay within about 3.5 Å of the chosen O, and were followed wherever they relaxed to. No dispersion correction was added, which would lower a molecule's energy in the film. Its turning and rattling are treated as harmonic vibrations, which is crude in a wide void. A hop moves the defect by over 1.5 Å, or changes which anions are bonded to each other. It keeps its charge all the way, and in r²SCAN has a barrier back of at least 0.15 eV. Ways on which the charge leaves for a band weren't aimed at, and don't count. A hop may only cross the void that it's in, and leaving that can take several times as much, so the lowest doesn't show how mobile it is. It starts beside its cell's widest void, so the barriers to leaving that are probably higher than those between narrower places. A hop's barrier is r²SCAN's highest saddle over the start, with no zero-point energy or correction for images. Where it has several, those within 0.1 eV of that one were tested too, and some lower ones, as where its prefactor is large. Its rate adds the waiting time over any of them that lengthens the wait by a quarter or more in some method. An untested one may still be the slowest. A rate is along that one way, and counts no time in any minimum but the start. A hop's end may fall further. A single hop may be undone, so these aren't the activation energies of diffusion. A hop is a site's lowest of its sort in r²SCAN, even where the defect would sooner ionise. A site has no value where none of that sort was converged, and may have none where its search suggests a lower one, so those that have one needn't be typical. Nor has it one in a method in which the hop is shallow, with a filled level at its start or a counted saddle over the conduction edge or within 0.3 eV of it. Of a site's hops that end with the same sort of bonds among anions, only the lowest counts, and none does where a lower way was left unjoined. Rates are from harmonic transition-state theory with quantum modes and no thermal expansion, times Skodje and Truhlar's tunnelling factor for a parabolic barrier. A prefactor is one saddle's rate divided by exp(−barrier/kT), so it includes the zero-point energy, which the barrier leaves out. Every method's rate has r²SCAN's prefactor, in which any other mode within 15 cm⁻¹ of zero counts as 15. Two sites that lead to one form and hop count once. The methods share their sites, so they can agree on a difference that is only the sites' scatter. At 14 sites of seven such defects in two compositions, r²SCAN's search was repeated with about twice the starts and paths. Two, of F and Cl in an O's place, found lower starts and hadn't ended. Of the others' 14 lowest barriers, eight stayed within 0.05 eV, and six fell, by 3 to 23%, so a lower hop is often missed. Converged again in cells four times as large, in r²SCAN at the lower cutoff, 13 barriers moved by 0.06 eV (root mean square; 4% of their mean), and one of them by about 20%. Another, which moves 26 atoms, didn't converge there. At the same structures, 94 r²SCAN barriers, none of them O₂'s, differed in VASP by 0.05 eV (root mean square; 4% of their mean), and the oxide ion's by 9%. Against the RPA at the same structures, 131 barriers of F, Cl, N₂ and the oxide ion differed by 8% in r²SCAN, 4% in HSE06, 5% in DD-PBE0 and 14% in HISS (root mean squares, over their mean of 1.3 eV). These defects' prefactors weren't tested, and nor was the harmonic approximation. We know of no measured barrier or rate that is surely this defect's, so these values are unchecked."], "members": [{"member": "In:Ga:Zn = 5:1:3, cooled at 10 K/ps", "note": "Over 6 of 6 sites, with a standard error of about 2.46.", "r²SCAN": 1.7, "HSE06": 1.7, "DD-PBE0": 1.7, "HISS": 1.5}, {"member": "In:Ga:Zn = 5:1:6, cooled at 10 K/ps", "note": "Over 7 of 7 sites, with a standard error of about 1.02.", "r²SCAN": 0.2, "HSE06": 0.0, "DD-PBE0": 0.0, "HISS": -0.4}], "agreement": {"margin": 3.48, "all methods": {"on_each_member's_sign": {"agree": 0, "disagree": 0, "too_close_to_tell": 2}, "on_each_pair's_order": {"agree": 0, "disagree": 0, "too_close_to_tell": 1}}, "HSE06 against r²SCAN": {"on_each_member's_sign": {"agree": 0, "disagree": 0, "too_close_to_tell": 2}, "on_each_pair's_order": {"agree": 0, "disagree": 0, "too_close_to_tell": 1}, "mean_difference": -0.1, "mean_absolute_difference_as_percent_of_the_mean_size": null, "mean_absolute_difference_in_changes_between_members_as_percent_of_their_mean_size": null}, "DD-PBE0 against r²SCAN": {"on_each_member's_sign": {"agree": 0, "disagree": 0, "too_close_to_tell": 2}, "on_each_pair's_order": {"agree": 0, "disagree": 0, "too_close_to_tell": 1}, "mean_difference": -0.1, "mean_absolute_difference_as_percent_of_the_mean_size": null, "mean_absolute_difference_in_changes_between_members_as_percent_of_their_mean_size": null}, "HISS against r²SCAN": {"on_each_member's_sign": {"agree": 0, "disagree": 0, "too_close_to_tell": 2}, "on_each_pair's_order": {"agree": 0, "disagree": 0, "too_close_to_tell": 1}, "mean_difference": -0.4, "mean_absolute_difference_as_percent_of_the_mean_size": null, "mean_absolute_difference_in_changes_between_members_as_percent_of_their_mean_size": null}}}, {"quantity": "the mean over sites of the formation energy at charge 0, in eV", "methods_and_checks": ["Plane-wave PAW DFT in our DFT code, in periodic amorphous cells of about 72 metal atoms that a learned potential quenched and r²SCAN relaxed. r²SCAN found the structures, and the hybrids are single points there. DD-PBE0 has 1/ε∞ of exact exchange, and HISS is a double range-separated hybrid. Each site is an O that was chosen beside its cell's widest void. \"HSE06, relaxed\" is no single point, but has each structure converged again in HSE06. At each charge DFT relaxed starting structures about the site. Where a first round of those gave a form of the wanted sort, with an even number of electrons, a learned potential proposed more. The lowest form of that sort was taken, which needn't be the lowest in the cell. Where hops were searched, it then settled, step by step, into any lower minimum that it reaches with its charge kept, either over less than 0.2 eV or, if that minimum is no hop away, by a way no higher than its lowest hop. The film wasn't annealed about it. Only whole, neutral N₂ was searched. The first starts lay within about 3.5 Å of the chosen O, and were followed wherever they relaxed to. No dispersion correction was added, which would lower a molecule's energy in the film. Its turning and rattling are treated as harmonic vibrations, which is crude in a wide void. A formation energy counts from the free molecule at rest. A site that has no such form, as one that traps nothing, has no value. Two sites that lead to one form count once. The methods share their sites, so they can agree on a difference that is only the sites' scatter. At 30 sites of ten such defects in three compositions, r²SCAN's search was repeated with up to twice the starts and other random shakes. Of their 55 forms, 51 kept their energy within 0.05 eV. The other four differed by 0.3 to 0.5 eV (20 to 35% of r²SCAN's mean gap), two each way, so a search can miss a lower form. In cells four times as large, relaxed again in r²SCAN at the lower cutoff and with no new search, 55 formation energies moved by 0.13 eV, and 39 levels by 0.12 (root mean squares; both about 9% of that gap). Those of charged added O, of two holes and of two trapped electrons moved by up to 0.5. At the same structures, 16 r²SCAN levels differed in VASP by 0.04 eV, and 47 formation energies by 0.08 (root mean squares; 3 and 6% of that gap). No energy or level of this defect in an amorphous film was compared with a measurement, so those and their trends with composition are unchecked."], "members": [{"member": "In:Ga:Zn = 5:1:3, cooled at 10 K/ps", "note": "Over 5 of 6 sites, with a standard error of about 0.25. Hops were searched at 6 sites, which lets a form settle lower.", "r²SCAN": 1.15, "HSE06": 1.56, "DD-PBE0": 1.54, "HISS": 1.43, "HSE06, relaxed": 1.56}, {"member": "In:Ga:Zn = 5:1:6, cooled at 10 K/ps", "note": "Over 7 of 7 sites, with a standard error of about 0.11. Hops were searched at 7 sites, which lets a form settle lower.", "r²SCAN": 1.06, "HSE06": 1.47, "DD-PBE0": 1.45, "HISS": 1.33, "HSE06, relaxed": 1.47}], "agreement": {"margin": 0.35, "all methods": {"on_each_member's_sign": {"agree": 2, "disagree": 0}, "on_each_pair's_order": {"agree": 0, "disagree": 0, "too_close_to_tell": 1}}, "HSE06 against r²SCAN": {"on_each_member's_sign": {"agree": 2, "disagree": 0}, "on_each_pair's_order": {"agree": 0, "disagree": 0, "too_close_to_tell": 1}, "mean_difference": 0.41, "mean_absolute_difference_as_percent_of_the_mean_size": 37.1, "mean_absolute_difference_in_changes_between_members_as_percent_of_their_mean_size": null}, "DD-PBE0 against r²SCAN": {"on_each_member's_sign": {"agree": 2, "disagree": 0}, "on_each_pair's_order": {"agree": 0, "disagree": 0, "too_close_to_tell": 1}, "mean_difference": 0.39, "mean_absolute_difference_as_percent_of_the_mean_size": 35.3, "mean_absolute_difference_in_changes_between_members_as_percent_of_their_mean_size": null}, "HISS against r²SCAN": {"on_each_member's_sign": {"agree": 2, "disagree": 0}, "on_each_pair's_order": {"agree": 0, "disagree": 0, "too_close_to_tell": 1}, "mean_difference": 0.275, "mean_absolute_difference_as_percent_of_the_mean_size": 24.9, "mean_absolute_difference_in_changes_between_members_as_percent_of_their_mean_size": null}, "HSE06, relaxed against r²SCAN": {"on_each_member's_sign": {"agree": 2, "disagree": 0}, "on_each_pair's_order": {"agree": 0, "disagree": 0, "too_close_to_tell": 1}, "mean_difference": 0.41, "mean_absolute_difference_as_percent_of_the_mean_size": 37.1, "mean_absolute_difference_in_changes_between_members_as_percent_of_their_mean_size": null}}}]}